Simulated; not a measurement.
{"property": "local vibrational modes of a defect", "host": "wurtzite GaN", "formula": "GaN", "defect": "Be on a site of Ga paired with P on a site of N", "symbol": "Be_Ga–P_N", "charge": "0", "space_group_of_the_host": "P6_3mc", "series": ["Local modes of Be on a site of Ga paired with another defect, in wurtzite GaN", "Local modes of Be_Ga–P_N in wurtzite GaN, by charge", "Local modes of Be_Ga–P_N(0) across hosts"], "method": "Every value is calculated by DFT, and not measured, in the plane-wave PAW program VASP 6.6.1, and is in the meta-GGA r²SCAN unless it's under another method's name. The cell has 72 sites, on the lattice of r²SCAN in our DFT code, with one mean-value k-point, a cutoff of 500 eV and the PAW files Be, Ga_d_GW, N_GW_new and P_GW. Each run began with a rough one in PBEsol. The form and spin that it starts from were the lowest at this charge in HSE06, in a search of many sites, shapes and spins in our DFT code, on an earlier build, in which this charge is stable for some Fermi levels. That leaves out states whose carrier spreads into the host's bands. Such a search misses a lower form in about 4% of cases. r²SCAN relaxed that start, and moved the light atom (Be#1) by ±0.02 Å along three axes. The other force constants began as the perfect supercell's in r²SCAN, with guessed springs for new bonds. Those that a local mode needs were then calculated, by further moves along it, until at least 95% of it lay along calculated moves. That analysis is by our own code. To compare methods, the screened hybrid HSE06 and the GGAs PBEsol and RPBE were each set to relax the defect in that cell, and to move it there along the highest of those modes, up to three (only the highest of a degenerate set), allowing for a small change in their shape. All keep that one lattice. Each method's own would change its values. There is no dispersion term, spin–orbit coupling, temperature or zero-point expansion of the lattice.", "lab_check": "For modes of heavier atoms, r²SCAN passed a check against 45 measured lines in semiconductors, with none in an oxide. It found no mode for one. Its harmonic values of the rest were 2.0% off on average and 9% at worst, and its changes between defects in one host were 8% off, with the right sign in 269 of the 270 that were over 3%. HSE06 was about 2% off, and PBEsol and RPBE 3 to 4% too low. Over both H and heavier atoms, 45 isotope shifts were 4.6% off. Most of the measured lines were read in abstracts, reviews and tables, and no mode in a gap of the host's bands was among them.", "known_error": "In 95 defects in oxides, nitrides and other crystals with wide gaps, a cell of about twice this size changed local modes by 0.5% on average and 2.6% at most, but for one that relaxed otherwise. A 2×2×2 k-mesh changed those of about 120 defects by 0.2% on average and 3% at most. Harder PAW files at 950 eV changed 115 defects' modes by 0.5% on average and 7% at most. Moving every atom changed three defects' by at most 0.2%. A mode near a band's edge can count as local in one cell and not in another, and one can be missed if it's weakly localised, above all in a gap, or if it lies mostly on a displaced neighbour. Under 1,000 cm⁻¹ HSE06's values, which come from its forces, are now and then rough. ", "definitions": "A local mode here lies outside the perfect crystal's phonon bands (over 1% above their top, or in a gap and 2.5% clear of them), and has at least 30% of its kinetic energy on the light atoms and their neighbours. The defect's other atoms may have modes of their own, which are given apart, and only where they were calculated and lie over 2% above the bands. The point group is that of the atoms within about 3 Å of the defect, to 0.05 Å. Modes that it makes degenerate are given as one, at their mean, since the cell's shape and its k-points can split them, and can lower the point group too. Wavenumbers are harmonic unless they're called anharmonic, and are for each element's commonest isotope. Whether a mode shows in infrared absorption or Raman scattering isn't calculated. A light atom's force constants and own wavenumbers are with every other atom held, along its three principal axes, and aren't lines of a spectrum. Its quartiles are those of the wavenumbers among which its kinetic energy along that axis is shared once all atoms move. Inside the host's bands these are rough, since they rest mostly on the perfect crystal's force constants, and are no sharp lines. A small v is a vacancy.", "notes": ["PBEsol has no value for a mode that may mix strongly with others in that method, or that it found unstable.", "RPBE has no value for a mode that may mix strongly with others in that method, or that it found unstable."], "structure_in_r²SCAN": {"shape": "One Be lies 0.43 Å from a 4-fold site of Ga, with 3 N at 1.73 to 1.74 Å and 1 P at 2.22 Å. One P lies on a 4-fold site of N, with 1 Be at 2.22 Å and 3 Ga at 2.23 Å. Those two atoms are 2.22 Å apart.", "point_group": "Cs", "atoms_Å": {"Be#1": "0.000 0.000 0.000", "N#2": "-0.303 1.536 -0.738", "N#3": "-0.309 -0.175 1.699", "N#4": "1.179 -1.040 -0.740", "P#5": "-1.802 -1.043 -0.762", "Ga#6": "-1.911 -3.157 -0.066", "Ga#7": "-1.921 -1.106 -2.989", "Ga#8": "-3.688 -0.076 -0.064"}, "largest_force_left_eV/Å": 0.002}, "electrons_in_r²SCAN": {"net_spin_μB": 1, "moments_in_the_atoms'_spheres_μB": {"N#2": 0.07, "N#3": 0.06, "N#4": 0.08, "P#5": 0.28}, "least_gap_within_one_spin_at_the_k_point_eV": 0.74, "energies_of_other_net_spins_above_it_unrelaxed_eV": {"3 μB": 3.47}}, "top_of_the_host's_phonon_bands_in_r²SCAN": "742 cm⁻¹, from the force constants of a perfect cell of 156 sites. Those lack the long-range field of the longest longitudinal optical waves, which may lie higher, or in a gap. Without that field a gap among the optical bands can also close, and a mode in it then isn't listed.", "local_modes": [{"r²SCAN_wavenumber_cm⁻¹": 524, "degeneracy": 1, "lies": "in the gap between the host's phonon bands, from 342 to 538 cm⁻¹", "motion": "It mainly stretches P#5–Be#1.", "shares_of_its_kinetic_energy": {"Be#1": 0.47, "N#3": 0.11, "N#4": 0.08, "N#2": 0.07, "P#5": 0.07}, "moves_for_a_longest_of_1": {"Be#1": "0.80 0.48 0.36", "N#2": "0.22 0.17 0.13", "N#3": "0.32 0.19 0.13", "N#4": "0.25 0.16 0.15", "P#5": "-0.15 -0.10 -0.09"}, "changes_of_bonds_with_those_moves": {"Be#1–N#3": -0.11, "Be#1–P#5": 1.2}, "direction_of_Be#1's_move": "69° from the c axis", "by_method_cm⁻¹": {"r²SCAN": 524, "HSE06": 521}, "methods'_range_as_%_of_their_mean": 0.6}, {"r²SCAN_wavenumber_cm⁻¹": 451, "degeneracy": 1, "lies": "in the gap between the host's phonon bands, from 342 to 538 cm⁻¹", "motion": "It's mostly a motion of other atoms, with under a tenth of its kinetic energy on Be#1.", "shares_of_its_kinetic_energy": {"P#5": 0.66, "Ga#7": 0.12, "Ga#6": 0.06, "N#3": 0.04, "N#2": 0.02}, "moves_for_a_longest_of_1": {"Be#1": "-0.02 -0.11 0.29", "N#2": "-0.04 -0.22 0.17", "N#3": "-0.01 -0.03 0.38", "N#4": "-0.08 0.00 0.14", "P#5": "-0.18 -0.34 0.92", "Ga#6": "0.02 0.18 -0.09", "Ga#7": "-0.02 0.00 -0.28", "Ga#8": "0.08 -0.02 -0.06"}, "by_method_cm⁻¹": {"r²SCAN": 451, "HSE06": 448, "PBEsol": 436, "RPBE": 445}, "methods'_range_as_%_of_their_mean": 3.3}, {"r²SCAN_wavenumber_cm⁻¹": 447, "degeneracy": 1, "lies": "in the gap between the host's phonon bands, from 342 to 538 cm⁻¹", "motion": "It's mostly a motion of other atoms, with under a tenth of its kinetic energy on Be#1.", "shares_of_its_kinetic_energy": {"P#5": 0.55, "Ga#8": 0.1, "N#4": 0.08, "Ga#6": 0.07, "N#2": 0.05, "Be#1": 0.05}, "moves_for_a_longest_of_1": {"Be#1": "0.28 -0.47 -0.11", "N#2": "0.04 -0.45 0.05", "N#3": "0.08 -0.11 -0.11", "N#4": "0.47 -0.31 -0.15", "P#5": "0.54 -0.82 -0.21", "Ga#6": "-0.01 0.23 -0.06", "Ga#7": "-0.01 0.03 0.06", "Ga#8": "-0.24 0.14 0.10"}, "by_method_cm⁻¹": {"r²SCAN": 447, "HSE06": 445, "PBEsol": 431, "RPBE": 438}, "methods'_range_as_%_of_their_mean": 3.7}, {"r²SCAN_wavenumber_cm⁻¹": 419, "degeneracy": 1, "lies": "in the gap between the host's phonon bands, from 342 to 538 cm⁻¹", "shares_of_its_kinetic_energy": {"Be#1": 0.24, "N#2": 0.23, "P#5": 0.15, "N#4": 0.07, "N#3": 0.07, "Ga#6": 0.03}, "moves_for_a_longest_of_1": {"Be#1": "0.28 -0.82 0.50", "N#2": "-0.02 -0.74 0.24", "N#3": "0.02 -0.14 0.40", "N#4": "0.33 -0.28 0.08", "P#5": "-0.15 0.37 -0.13", "Ga#6": "-0.01 -0.12 0.04", "Ga#8": "0.07 -0.06 0.00"}, "changes_of_bonds_with_those_moves": {"Be#1–N#2": 0.24, "Be#1–N#3": -0.13, "Be#1–N#4": -0.11}, "direction_of_Be#1's_move": "60° from the c axis"}, {"r²SCAN_wavenumber_cm⁻¹": 412, "degeneracy": 1, "lies": "in the gap between the host's phonon bands, from 342 to 538 cm⁻¹", "shares_of_its_kinetic_energy": {"Be#1": 0.26, "N#3": 0.17, "N#4": 0.17, "P#5": 0.12, "N#2": 0.02, "Ga#7": 0.02}, "moves_for_a_longest_of_1": {"Be#1": "-0.58 0.19 0.79", "N#2": "-0.11 0.03 0.20", "N#3": "-0.09 0.02 0.65", "N#4": "-0.56 0.19 0.28", "P#5": "0.17 -0.18 -0.27", "Ga#7": "0.02 0.02 0.09", "Ga#8": "-0.08 0.02 0.04"}, "changes_of_bonds_with_those_moves": {"Be#1–N#3": -0.21, "Be#1–N#4": 0.24}, "direction_of_Be#1's_move": "38° from the c axis"}, {"r²SCAN_wavenumber_cm⁻¹": 366, "degeneracy": 1, "lies": "in the gap between the host's phonon bands, from 342 to 538 cm⁻¹", "motion": "It's mostly a motion of other atoms, with under a tenth of its kinetic energy on Be#1.", "shares_of_its_kinetic_energy": {"P#5": 0.45, "Ga#8": 0.13, "Ga#7": 0.11, "Ga#6": 0.11, "Be#1": 0.03}, "moves_for_a_longest_of_1": {"Be#1": "-0.36 -0.23 -0.22", "N#2": "-0.05 -0.06 -0.03", "N#3": "-0.05 -0.03 -0.12", "N#4": "-0.05 -0.03 -0.03", "P#5": "-0.85 -0.44 -0.30", "Ga#6": "0.05 0.32 -0.09", "Ga#7": "0.07 0.03 0.33", "Ga#8": "0.31 -0.14 -0.10"}, "changes_of_bonds_with_those_moves": {"Be#1–P#5": 0.52}}], "light_atoms_in_r²SCAN": [{"atom": "Be#1", "neighbours_Å": {"N#2": 1.731, "N#3": 1.736, "N#4": 1.737, "P#5": 2.217}, "principal_axes": [{"axis": "0.30 -0.89 0.35", "force_constant_eV/Å²": 11.7, "own_wavenumber_cm⁻¹": 594, "quartiles_cm⁻¹": [420, 640, 730]}, {"axis": "-0.33 0.25 0.91", "force_constant_eV/Å²": 11.3, "own_wavenumber_cm⁻¹": 583, "quartiles_cm⁻¹": [410, 630, 690]}, {"axis": "0.90 0.39 0.22", "force_constant_eV/Å²": 9.93, "own_wavenumber_cm⁻¹": 547, "quartiles_cm⁻¹": [520, 520, 590]}]}], "bonds_by_method_Å": {"mean from Be#1 to N#2, N#3 and N#4": {"r²SCAN": 1.735, "HSE06": 1.733, "PBEsol": 1.74, "RPBE": 1.726}}, "host_crystal": {"primitive_cell_Å": ["3.1839 0.0000 0.0000", "-1.5920 2.7574 0.0000", "0.0000 0.0000 5.1846"], "supercell_matrices": {"72 sites": [[-2, 1, 1], [2, -1, 1], [3, 3, 1]]}}, "run_times": ["r²SCAN relaxation, force constants and local modes, in VASP, in the small cell (72 atoms): 6,527 s on 16 vCPUs (Intel Xeon).", "HSE06 relaxation and displacements, in VASP, in the small cell (72 atoms): 5,560 s on 32 vCPUs (Intel Xeon).", "PBEsol relaxation and displacements, in VASP, in the small cell (72 atoms): 806 s on 16 vCPUs (Intel Xeon).", "RPBE relaxation and displacements, in VASP, in the small cell (72 atoms): 746 s on 16 vCPUs (AMD EPYC).", "r²SCAN single point at another spin, in VASP, in the small cell (72 atoms): 348 s on 16 vCPUs (AMD EPYC)."]}